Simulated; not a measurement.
{"series": "The Σ57 (227)[1-10] symmetric tilt boundary in CsCl type crystals", "what_changes": "the crystal", "about": "These values are gathered from the members' own records, and the series may have further members that aren't given here. A pair of members is compared in the methods that have both. The methods disagree on it if two put it in opposite orders, each by more than any stated margin, and it's otherwise too close to tell if one is within that margin. Signs are counted likewise. A percentage is null where the mean size is within the margin. Agreement between methods doesn't show that they're right.", "quantities": [{"quantity": "the boundary's energy, in J/m²", "methods_and_checks": [{"for": ["CoAl"], "about": "DFT at 0 K in the DFT code, on the lowest form that a search with potentials found, but for any that was set aside. The boundary has the crystal's own composition. The parted faces keep the boundary's repeat, with no larger reconstruction, and may keep part of the boundary. A larger repeat or a further search may find a weaker cut. Our energies of conducting compounds' boundaries have no lab check, as we found no usable measurement."}, {"for": ["IrAl", "RhAl", "RuAl"], "about": "DFT at 0 K in the DFT code, on the lowest form that a search with potentials found, but for any that was set aside. r²SCAN relaxed it, and PBEsol and RPBE are single points, scaled to their own bulk volumes. The boundary has the crystal's own composition. The parted faces keep the boundary's repeat, with no larger reconstruction, and may keep part of the boundary. A larger repeat or a further search may find a weaker cut. Our energies of conducting compounds' boundaries have no lab check, as we found no usable measurement."}, {"for": ["NiAl"], "about": "DFT at 0 K in the DFT code, on the lowest form that a search with potentials found, but for any that was set aside. r²SCAN relaxed it, and PBEsol and RPBE are single points, scaled to their own bulk volumes. The boundary has the crystal's own composition. The parted faces keep the boundary's repeat, or a small multiple of it, with no larger reconstruction, and may keep part of the boundary. A larger repeat or a further search may find a weaker cut. Our energies of conducting compounds' boundaries have no lab check, as we found no usable measurement."}], "members": [{"member": "CoAl"}, {"member": "IrAl", "r²SCAN": 1.495, "PBEsol": 1.464, "RPBE": 1.268}, {"member": "NiAl", "r²SCAN": 1.239, "PBEsol": 1.168, "RPBE": 1.026}, {"member": "RhAl", "r²SCAN": 1.561, "PBEsol": 1.51, "RPBE": 1.317}, {"member": "RuAl", "r²SCAN": 1.842, "PBEsol": 1.841, "RPBE": 1.633}]}, {"quantity": "the work of separation, in J/m²", "methods_and_checks": [{"for": ["CoAl"], "about": "DFT at 0 K in the DFT code, on the lowest form that a search with potentials found, but for any that was set aside. The boundary has the crystal's own composition. The parted faces keep the boundary's repeat, with no larger reconstruction, and may keep part of the boundary. A larger repeat or a further search may find a weaker cut. Our energies of conducting compounds' boundaries have no lab check, as we found no usable measurement."}, {"for": ["IrAl", "RhAl", "RuAl"], "about": "DFT at 0 K in the DFT code, on the lowest form that a search with potentials found, but for any that was set aside. r²SCAN relaxed it, and PBEsol and RPBE are single points, scaled to their own bulk volumes. The boundary has the crystal's own composition. The parted faces keep the boundary's repeat, with no larger reconstruction, and may keep part of the boundary. A larger repeat or a further search may find a weaker cut. Our energies of conducting compounds' boundaries have no lab check, as we found no usable measurement."}, {"for": ["NiAl"], "about": "DFT at 0 K in the DFT code, on the lowest form that a search with potentials found, but for any that was set aside. r²SCAN relaxed it, and PBEsol and RPBE are single points, scaled to their own bulk volumes. The boundary has the crystal's own composition. The parted faces keep the boundary's repeat, or a small multiple of it, with no larger reconstruction, and may keep part of the boundary. A larger repeat or a further search may find a weaker cut. Our energies of conducting compounds' boundaries have no lab check, as we found no usable measurement."}], "members": [{"member": "CoAl"}, {"member": "IrAl", "r²SCAN": 3.79, "PBEsol": 3.99, "RPBE": 3.15}, {"member": "NiAl", "r²SCAN": 3.46, "PBEsol": 3.59, "RPBE": 2.82}, {"member": "RhAl", "r²SCAN": 3.38, "PBEsol": 3.61, "RPBE": 2.78}, {"member": "RuAl", "r²SCAN": 3.64, "PBEsol": 3.98, "RPBE": 3.16}]}, {"quantity": "the excess volume, in Å³/Å²", "methods_and_checks": [{"for": ["CoAl"], "about": "DFT at 0 K in the DFT code, on the lowest form that a search with potentials found, but for any that was set aside. The boundary has the crystal's own composition. The parted faces keep the boundary's repeat, with no larger reconstruction, and may keep part of the boundary. A larger repeat or a further search may find a weaker cut. Our energies of conducting compounds' boundaries have no lab check, as we found no usable measurement."}, {"for": ["IrAl", "RhAl", "RuAl"], "about": "DFT at 0 K in the DFT code, on the lowest form that a search with potentials found, but for any that was set aside. r²SCAN relaxed it, and PBEsol and RPBE are single points, scaled to their own bulk volumes. The boundary has the crystal's own composition. The parted faces keep the boundary's repeat, with no larger reconstruction, and may keep part of the boundary. A larger repeat or a further search may find a weaker cut. Our energies of conducting compounds' boundaries have no lab check, as we found no usable measurement."}, {"for": ["NiAl"], "about": "DFT at 0 K in the DFT code, on the lowest form that a search with potentials found, but for any that was set aside. r²SCAN relaxed it, and PBEsol and RPBE are single points, scaled to their own bulk volumes. The boundary has the crystal's own composition. The parted faces keep the boundary's repeat, or a small multiple of it, with no larger reconstruction, and may keep part of the boundary. A larger repeat or a further search may find a weaker cut. Our energies of conducting compounds' boundaries have no lab check, as we found no usable measurement."}], "members": [{"member": "CoAl"}, {"member": "IrAl", "r²SCAN": 0.54}, {"member": "NiAl", "r²SCAN": 0.34}, {"member": "RhAl", "r²SCAN": 0.43}, {"member": "RuAl", "r²SCAN": 0.29}]}]}